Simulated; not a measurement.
{"formula": "Ca2Nb2O7", "space_group": "P-1", "property": "orbital make-up of the electronic states", "method": {"name": "r²SCAN, with Löwdin's projections of the states", "program": "our DFT code", "known_error": "In our tests on 61 crystals, our DFT code and VASP agreed within 0.05 eV on a centre and 1 point on a share nine times in ten, but another choice of orbitals often changes a share by 10 to 60% of itself, and typically moves a centre by 0.1 eV, or by 0.3 for an early metal's d and 0.7 for a metal's p."}, "notes": ["Our DFT code projects the states on free atoms' orbitals, made orthogonal by Löwdin's method, and our own script averages over energy, so counts and shares are approximate.", "A shell's centre is the mean energy of the middle 80% of its filled states, over all its element's atoms, and its marks are the means around their 10% and 90% points. Its count includes its share of the bonds, so a formally empty shell has one too.", "What a shell has below the lowest energy that is counted, as in the 2s bands of N, O and F, is left out, so its count can be short.", "Energies are from the valence-band top, and states are counted down to −12 eV. A shell may have gaps between its marks, so its centre is a mean and needn't be a level. Weight in a distant band can pull a mark far out, and the centre too.", "The shares of the highest filled and the lowest empty state are means over any states that are degenerate with them. Those within 0.3 eV can differ, since a flatter band nearby can outweigh that state.", "The rest of the states lies in shells that aren't named, such as most elements' outer s, or in no orbital, as between the atoms. Most metals' empty p shells aren't projected on, so their neighbours' counts and shares take in part of that weight.", "The empty d shell of Ca is projected on for the shares, and not for the counts.", "The d shell of Ca is wide enough to take in part of the neighbours' states, so its weight in the filled states can be too high.", "The remaining notes are on the crystal's structure and ground state.", "In a wide-gap oxide of Ti, V, Nb, Ta, Mo or W, the gap in r²SCAN is typically 0 to 15% below the measured edge of absorption, by our tests."], "values": {"filled_shells": {"Nb 4d": {"electrons_per_atom": 2.6, "centre_eV": -2.97, "lower_mark_eV": -3.9, "upper_mark_eV": -1.9}, "O 2p": {"electrons_per_atom": 5.0, "centre_eV": -1.73, "lower_mark_eV": -3.5, "upper_mark_eV": -0.5}}, "shares_within_0.3_eV_of_the_valence_band_top_percent": {"O 2p": 96, "Ca 3d": 1, "Nb 4d": 1, "the rest": 2}, "shares_within_0.3_eV_of_the_conduction_band_bottom_percent": {"Nb 4d": 71, "O 2p": 19, "Ca 3d": 4, "the rest": 6}, "shares_of_the_highest_filled_state_percent": {"O 2p": 97, "Ca 3d": 1, "Nb 4d": 1, "the rest": 2}, "shares_of_the_lowest_empty_state_percent": {"Nb 4d": 72, "O 2p": 17, "Ca 3d": 6, "the rest": 6}}, "structure": {"cell": {"a": 6.922, "b": 7.282, "c": 7.302, "alpha": 82.17, "beta": 80, "gamma": 64.12}, "sites": [["Ca", "2i", 0.2417, 0.3467, 0.3411], ["Ca", "2i", 0.252, 0.743, 0.9678], ["Nb", "2i", 0.2342, 0.8429, 0.453], ["Nb", "2i", 0.2898, 0.2426, 0.839], ["O", "2i", 0.0494, 0.14, 0.4248], ["O", "2i", 0.1325, 0.1065, 0.9638], ["O", "2i", 0.1338, 0.4245, 0.6647], ["O", "2i", 0.2769, 0.6627, 0.2838], ["O", "2i", 0.3421, 0.3789, 0.0114], ["O", "2i", 0.3853, 0.7445, 0.6529], ["O", "2i", 0.4521, 0.9438, 0.2898]], "relaxed_in": "r²SCAN", "starting_structure": "a guess, made by putting other elements into another crystal's structure, and relaxing or resizing it with learned potentials"}, "ground_state": {"method": "r²SCAN", "program": "our DFT code", "energy_above_hull_meV_per_atom": 62, "magnetic_order": "none"}, "notes_on_the_results": {"notes": ["The remaining notes are on the crystal's structure and ground state.", "The crystal lies 62 meV per atom above another structure of this formula, in space group Pna2_1."]}, "run_times": {"this_property": ["Our DFT code, r²SCAN single point with density of states, 2 runs (22 atoms, 4×4×4 k-mesh, 648-point k-mesh for the density of states): 65 to 67 s each on 16 vCPUs (AMD EPYC).", "Of these, the runs added for the analysis of the shells (methods run: r²SCAN) used 18 vCPU-minutes.", "Of these, the runs added for the analysis of the band edges (methods run: r²SCAN) used 17 vCPU-minutes.", "A calculation may also rest on runs that weren't added for it."]}}